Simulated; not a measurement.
{"property": "local vibrational modes of a defect", "host": "zinc-blende ZnSe", "formula": "ZnSe", "defect": "Cl on a site of Se paired with In on a site of Zn", "symbol": "Cl_Se–In_Zn", "charge": "0", "space_group_of_the_host": "F-43m", "series": ["Local modes of Cl on a site of Se paired with another defect, in zinc-blende ZnSe", "Local modes of Cl_Se–In_Zn in zinc-blende ZnSe, by charge", "Local modes of Cl_Se–In_Zn(0) across hosts"], "method": "Every value is calculated by DFT, and not measured, in the plane-wave PAW program VASP 6.6.1, and is in the meta-GGA r²SCAN unless it's under another method's name. The cell has 64 sites, on the lattice of r²SCAN in our DFT code, with a shifted 2×2×2 k-mesh, a cutoff of 500 eV and the PAW files Cl_GW, In_d, Se_GW and Zn_GW. Each run began with a rough one in PBEsol. The form and spin that it starts from were the lowest at this charge in HSE06, in a search of many sites, shapes and spins in our DFT code, on an earlier build, in which this charge is stable for some Fermi levels. That leaves out states whose carrier spreads into the host's bands. Such a search misses a lower form in about 4% of cases. r²SCAN relaxed that start, and moved the light atom (Cl#1) by ±0.02 Å along three axes. The other force constants began as the perfect supercell's in r²SCAN, with guessed springs for new bonds. Those that a local mode needs were then calculated, by further moves along it, until at least 95% of it lay along calculated moves. That analysis is by our own code. To compare methods, r²SCAN, the screened hybrid HSE06 and the GGAs PBEsol and RPBE were each set to relax the defect in a cell of 64 sites with one k-point, and to move it there along the highest of those modes, up to three (only the highest of a degenerate set), allowing for a small change in their shape. All keep that one lattice. Each method's own would change its values. There is no dispersion term, spin–orbit coupling, temperature or zero-point expansion of the lattice.", "lab_check": "For modes of heavier atoms, r²SCAN passed a check against 45 measured lines in semiconductors, with none in an oxide. It found no mode for one. Its harmonic values of the rest were 2.0% off on average and 9% at worst, and its changes between defects in one host were 8% off, with the right sign in 269 of the 270 that were over 3%. HSE06 was about 2% off, and PBEsol and RPBE 3 to 4% too low. Over both H and heavier atoms, 45 isotope shifts were 4.6% off. Most of the measured lines were read in abstracts, reviews and tables, and no mode in a gap of the host's bands was among them.", "known_error": "No larger cell was tried in this host. In silicon, a cell of this size with this k-mesh mostly gave wavenumbers up to 3% lower than one of 216 sites, and another structure for H beside Pt or Ag. Harder PAW files at 950 eV changed 115 defects' modes by 0.5% on average and 7% at most. Moving every atom changed three defects' by at most 0.2%. A mode near a band's edge can count as local in one cell and not in another, and one can be missed if it's weakly localised, above all in a gap, or if it lies mostly on a displaced neighbour. Under 1,000 cm⁻¹ HSE06's values, which come from its forces, are now and then rough. ", "definitions": "A local mode here lies outside the perfect crystal's phonon bands (over 1% above their top, or in a gap and 2.5% clear of them), and has at least 30% of its kinetic energy on the light atoms and their neighbours. The defect's other atoms may have modes of their own, which are given apart, and only where they were calculated and lie over 2% above the bands. The point group is that of the atoms within about 3 Å of the defect, to 0.05 Å. Modes that it makes degenerate are given as one, at their mean, since the cell's shape and its k-points can split them, and can lower the point group too. Wavenumbers are harmonic unless they're called anharmonic, and are for each element's commonest isotope. Whether a mode shows in infrared absorption or Raman scattering isn't calculated. A light atom's force constants and own wavenumbers are with every other atom held, along its three principal axes, and aren't lines of a spectrum. Its quartiles are those of the wavenumbers among which its kinetic energy along that axis is shared once all atoms move. Inside the host's bands these are rough, since they rest mostly on the perfect crystal's force constants, and are no sharp lines. A small v is a vacancy.", "notes": ["In the search r²SCAN preferred a somewhat different structure, so in r²SCAN this one may be metastable."], "structure_in_r²SCAN": {"shape": "One Cl lies between the sites, with 2 Zn at 2.37 Å and 1 In at 2.88 Å. One In lies between the sites, with 3 Se at 2.71 to 3.17 Å, 1 Zn at 2.72 Å and 1 Cl at 2.88 Å. A 4-fold site of Zn is empty, 3.20 Å from the Cl and 1.06 Å from the In. A 4-fold site of Se is empty, 1.00 Å from the Cl and 1.93 Å from the In. The two empty sites are 2.45 Å apart. Those two atoms are 2.88 Å apart.", "point_group": "Cs", "atoms_Å": {"Cl#1": "0.000 0.000 0.000", "Zn#2": "-1.655 0.743 1.521", "Zn#3": "1.521 0.742 -1.655", "In#4": "-0.761 -2.666 -0.761"}, "largest_force_left_eV/Å": 0.006}, "electrons_in_r²SCAN": {"net_spin_μB": 0, "least_gap_within_one_spin_at_the_k_point_eV": 2.05, "energies_of_other_net_spins_above_it_unrelaxed_with_64_sites_and_one_k_point_eV": {"2 μB": 2.1}}, "top_of_the_host's_phonon_bands_in_r²SCAN": "248 cm⁻¹, from the force constants of a perfect cell of 216 sites. Those lack the long-range field of the longest longitudinal optical waves, which may lie higher, or in a gap. Without that field a gap among the optical bands can also close, and a mode in it then isn't listed.", "local_modes": [{"r²SCAN_wavenumber_cm⁻¹": 265, "degeneracy": 1, "lies": "7% above the host's phonon bands", "shares_of_its_kinetic_energy": {"Cl#1": 0.66, "Zn#2": 0.07, "Zn#3": 0.07}, "moves_for_a_longest_of_1": {"Cl#1": "0.71 0.00 -0.71", "Zn#2": "-0.20 -0.05 0.13", "Zn#3": "-0.13 0.04 0.19"}, "changes_of_bonds_with_those_moves": {"Cl#1–Zn#2": 1.16, "Cl#1–Zn#3": -1.15}, "direction_of_Cl#1's_move": "0° from a ⟨110⟩ direction", "isotopes_in_r²SCAN": [{"change": "³⁷Cl in place of ³⁵Cl at Cl#1", "wavenumber_cm⁻¹": 261, "shift_cm⁻¹": -4.6}], "by_method_with_64_sites_and_one_k_point_cm⁻¹": {"r²SCAN": 266, "HSE06": 270, "PBEsol": 257, "RPBE": 261}, "methods'_range_as_%_of_their_mean": 4.9}], "light_atoms_in_r²SCAN": [{"atom": "Cl#1", "neighbours_Å": {"Zn#2": 2.367, "Zn#3": 2.367, "In#4": 2.875}, "principal_axes": [{"axis": "0.71 0.00 -0.71", "force_constant_eV/Å²": 7.27, "own_wavenumber_cm⁻¹": 238, "quartiles_cm⁻¹": [210, 270, 270]}, {"axis": "0.08 0.99 0.07", "force_constant_eV/Å²": 4.32, "own_wavenumber_cm⁻¹": 183, "quartiles_cm⁻¹": [180, 180, 210]}, {"axis": "-0.70 0.10 -0.70", "force_constant_eV/Å²": 0.99, "own_wavenumber_cm⁻¹": 88, "quartiles_cm⁻¹": [60, 70, 100]}]}], "bonds_by_method_with_64_sites_and_one_k_point_Å": {"mean from Cl#1 to Zn#2 and Zn#3": {"r²SCAN": 2.365, "HSE06": 2.365, "PBEsol": 2.364, "RPBE": 2.386}}, "host_crystal": {"primitive_cell_Å": ["2.8333 -2.8333 0.0000", "-2.8333 0.0000 -2.8333", "2.8333 2.8333 0.0000"], "supercell_matrices": {"64 sites": [[-2, 0, 2], [-2, 0, -2], [-2, -4, -2]]}}, "run_times": ["r²SCAN relaxation, force constants and local modes, in VASP, in the small cell, on a 2×2×2 k-mesh (64 atoms): 7,186 s on 32 vCPUs (Intel Xeon).", "r²SCAN relaxation and displacements, in VASP, in the small cell (64 atoms): 794 s on 16 vCPUs (AMD EPYC).", "HSE06 relaxation and displacements, in VASP, in the small cell (64 atoms): 1,668 s on 32 vCPUs (Intel Xeon).", "PBEsol relaxation and displacements, in VASP, in the small cell (64 atoms): 375 s on 16 vCPUs (AMD EPYC).", "RPBE relaxation and displacements, in VASP, in the small cell (64 atoms): 664 s on 16 vCPUs (AMD EPYC).", "r²SCAN single point at another spin, in VASP, in the small cell (64 atoms): 147 s on 32 vCPUs (Intel Xeon)."]}